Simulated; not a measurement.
{"series": "Adsorption of the disubstituted silanes, SiH2X2, on 4H-SiC(0001), with one OH on each top Si atom", "what_changes": "the group X", "about": "These values are gathered from the members' own records, and the series may have further members that aren't given here. A pair of members is compared in the methods that have both. The methods disagree on it if two put it in opposite orders, each by more than any stated margin, and it's otherwise too close to tell if one is within that margin. Signs are counted likewise. A percentage is null where the mean size is within the margin. Agreement between methods doesn't show that they're right.", "quantities": [{"quantity": "adsorption energy, in eV", "methods_and_checks": ["Plane-wave PAW DFT, with one adsorbate in a periodic slab's cell. A learned potential proposed the poses, r²SCAN+rVV10 relaxed the best, and the other functionals took its lowest structure, which they relaxed again on metals and left as it was elsewhere, so another form may be lower in them. Each value is for the lowest structure found in which the adsorbate stays whole, counted from the clean slab and the free adsorbate, and is negative for binding. A member that reacted in every start, or in effect in its lowest structure, is missing. Reactions weren't searched for and no barrier was calculated, so a member with no remark on a lower product may be only metastable too. Members can also differ in their cell, as each one's coverage shows, and unlike surfaces in their slab's thickness and in how fully they're ended."], "members": [{"member": "SiH2Cl2", "note": "1.0 per nm²; no bond to the surface; its class is unchecked against measurements", "r²SCAN+rVV10": -0.33, "rev-vdW-DF2": -0.28, "RPBE-D3": -0.3, "HSE06-D3": -0.38, "ωB97M-V": -0.36}, {"member": "SiH2I2", "note": "1.0 per nm²; no bond to the surface; its class is unchecked against measurements", "r²SCAN+rVV10": -0.4, "rev-vdW-DF2": -0.35, "RPBE-D3": -0.39, "HSE06-D3": -0.54, "ωB97M-V": -0.46}, {"member": "SiH2(NEt2)2", "note": "0.6 per nm²; no bond to the surface; its class is unchecked against measurements", "r²SCAN+rVV10": -0.66, "rev-vdW-DF2": -0.55, "RPBE-D3": -0.63, "HSE06-D3": -0.65, "ωB97M-V": -0.73}, {"member": "SiH2(NHtBu)2", "note": "0.6 per nm²; hydrogen-bonded; its class is unchecked against measurements", "r²SCAN+rVV10": -0.7, "rev-vdW-DF2": -0.61, "RPBE-D3": -0.65, "HSE06-D3": -0.71, "ωB97M-V": -0.77}], "agreement": {"margin": 0.05, "all methods": {"on_each_member's_sign": {"agree": 4, "disagree": 0}, "on_each_pair's_order": {"agree": 5, "disagree": 0, "too_close_to_tell": 1}}, "rev-vdW-DF2 against r²SCAN+rVV10": {"on_each_member's_sign": {"agree": 4, "disagree": 0}, "on_each_pair's_order": {"agree": 5, "disagree": 0, "too_close_to_tell": 1}, "mean_difference": 0.075, "mean_absolute_difference_as_percent_of_the_mean_size": 14.4, "mean_absolute_difference_in_changes_between_members_as_percent_of_their_mean_size": 16.1}, "RPBE-D3 against r²SCAN+rVV10": {"on_each_member's_sign": {"agree": 4, "disagree": 0}, "on_each_pair's_order": {"agree": 5, "disagree": 0, "too_close_to_tell": 1}, "mean_difference": 0.03, "mean_absolute_difference_as_percent_of_the_mean_size": 5.7, "mean_absolute_difference_in_changes_between_members_as_percent_of_their_mean_size": 8.8}, "HSE06-D3 against r²SCAN+rVV10": {"on_each_member's_sign": {"agree": 4, "disagree": 0}, "on_each_pair's_order": {"agree": 5, "disagree": 0, "too_close_to_tell": 1}, "mean_difference": -0.0475, "mean_absolute_difference_as_percent_of_the_mean_size": 10.0, "mean_absolute_difference_in_changes_between_members_as_percent_of_their_mean_size": 35.8}, "ωB97M-V against r²SCAN+rVV10": {"on_each_member's_sign": {"agree": 4, "disagree": 0}, "on_each_pair's_order": {"agree": 5, "disagree": 0, "too_close_to_tell": 1}, "mean_difference": -0.0575, "mean_absolute_difference_as_percent_of_the_mean_size": 11.0, "mean_absolute_difference_in_changes_between_members_as_percent_of_their_mean_size": 9.5}}}]}